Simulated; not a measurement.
{"formula": "BaAgB3S6", "space_group": "Cc", "property": "infrared spectrum", "method": {"name": "r²SCAN, from the harmonic vibrations at Γ and the Born charges", "program": "dft", "known_error": "In our tests of r²SCAN on 200 measured infrared and Raman lines of 41 crystals, half of the frequencies were within 1.6% and nine in ten within 7%, soft ones worst, but no intensity was compared with a measurement."}, "notes": ["By symmetry, the optical modes are 31A′ + 32A″, seen in both Raman and infrared spectra.", "Only a few kinds of bond are examined in naming a mode's motion, so it may also stretch others.", "The lines are at their harmonic, transverse frequencies. Stability away from Γ wasn't calculated. Intensities are areas, averaged over directions and for a mole of the formula as it's written. A relative one has the largest as 100. Brackets give the direction of the field that is absorbed. Only the main shares of the kinetic energy are given.", "The remaining notes are on the crystal's structure and ground state.", "r²SCAN puts Cu's and Ag's filled d levels too high, so such a compound's gap is typically 0.6 to 1.1 eV too narrow, and can close."], "caution": "Some of these results are doubtful; see the notes after them.", "values": {"infrared_active_lines": 63, "strongest_line_cm-1": 873, "its_intensity_km_per_mol": 1117, "total_intensity_km_per_mol": 4634, "highest_polar_longitudinal_frequency_cm-1": 952, "lines": [{"frequency_cm-1": 32, "symmetry": "A″ (∥ b)", "relative_intensity": 0, "raman_active": true, "kinetic_energy": "Ba 39%, S 34%, Ag 21%"}, {"frequency_cm-1": 33, "symmetry": "A′ (⊥ b)", "relative_intensity": 0, "raman_active": true, "kinetic_energy": "Ag 64%, Ba 19%, S 16%"}, {"frequency_cm-1": 43, "symmetry": "A′ (⊥ b)", "relative_intensity": 0, "raman_active": true, "kinetic_energy": "S 36%, Ag 32%, Ba 27%"}, {"frequency_cm-1": 43, "symmetry": "A″ (∥ b)", "relative_intensity": 0, "raman_active": true, "kinetic_energy": "Ag 80%"}, {"frequency_cm-1": 52, "symmetry": "A′ (⊥ b)", "relative_intensity": 0, "raman_active": true, "kinetic_energy": "S 82%", "motion": "bends B₃S₆ groups"}, {"frequency_cm-1": 55, "symmetry": "A″ (∥ b)", "relative_intensity": 0, "raman_active": true, "kinetic_energy": "S 84%"}, {"frequency_cm-1": 57, "symmetry": "A″ (∥ b)", "relative_intensity": 0, "raman_active": true, "kinetic_energy": "Ag 38%, Ba 34%, S 25%"}, {"frequency_cm-1": 69, "symmetry": "A′ (⊥ b)", "relative_intensity": 0, "raman_active": true, "kinetic_energy": "S 49%, Ba 32%, Ag 17%"}, {"frequency_cm-1": 71, "symmetry": "A″ (∥ b)", "relative_intensity": 0, "raman_active": true, "kinetic_energy": "S 44%, Ba 35%, Ag 18%"}, {"frequency_cm-1": 75, "symmetry": "A′ (⊥ b)", "relative_intensity": 0, "raman_active": true, "kinetic_energy": "Ag 43%, Ba 35%, S 19%"}, {"frequency_cm-1": 77, "symmetry": "A″ (∥ b)", "relative_intensity": 0, "raman_active": true, "kinetic_energy": "S 56%, Ag 22%, Ba 20%"}, {"frequency_cm-1": 79, "symmetry": "A′ (⊥ b)", "relative_intensity": 0, "raman_active": true, "kinetic_energy": "S 51%, Ba 29%, Ag 18%"}, {"frequency_cm-1": 85, "symmetry": "A″ (∥ b)", "relative_intensity": 2, "raman_active": true, "kinetic_energy": "Ba 48%, S 27%, Ag 20%"}, {"frequency_cm-1": 95, "symmetry": "A″ (∥ b)", "relative_intensity": 0, "raman_active": true, "kinetic_energy": "S 54%, Ag 31%"}, {"frequency_cm-1": 97, "symmetry": "A′ (⊥ b)", "relative_intensity": 8, "raman_active": true, "kinetic_energy": "S 42%, Ba 34%, Ag 17%"}, {"frequency_cm-1": 101, "symmetry": "A″ (∥ b)", "relative_intensity": 3, "raman_active": true, "kinetic_energy": "S 54%, Ag 22%"}, {"frequency_cm-1": 103, "symmetry": "A′ (⊥ b)", "relative_intensity": 0, "raman_active": true, "kinetic_energy": "S 63%, Ag 16%"}, {"frequency_cm-1": 104, "symmetry": "A′ (⊥ b)", "relative_intensity": 3, "raman_active": true, "kinetic_energy": "S 63%, Ba 18%"}, {"frequency_cm-1": 114, "symmetry": "A″ (∥ b)", "relative_intensity": 1, "raman_active": true, "kinetic_energy": "S 60%, Ba 26%"}, {"frequency_cm-1": 119, "symmetry": "A′ (⊥ b)", "relative_intensity": 0, "raman_active": true, "kinetic_energy": "S 86%"}, {"frequency_cm-1": 135, "symmetry": "A′ (⊥ b)", "relative_intensity": 2, "raman_active": true, "kinetic_energy": "S 83%", "motion": "stretches Ag–S"}, {"frequency_cm-1": 142, "symmetry": "A″ (∥ b)", "relative_intensity": 0, "raman_active": true, "kinetic_energy": "S 91%"}, {"frequency_cm-1": 145, "symmetry": "A′ (⊥ b)", "relative_intensity": 7, "raman_active": true, "kinetic_energy": "S 80%, Ba 17%"}, {"frequency_cm-1": 146, "symmetry": "A″ (∥ b)", "relative_intensity": 1, "raman_active": true, "kinetic_energy": "S 81%", "motion": "turns B₃S₆ groups"}, {"frequency_cm-1": 146, "symmetry": "A″ (∥ b)", "relative_intensity": 0, "raman_active": true, "kinetic_energy": "S 82%"}, {"frequency_cm-1": 159, "symmetry": "A′ (⊥ b)", "relative_intensity": 0, "raman_active": true, "kinetic_energy": "S 87%", "motion": "turns B₃S₆ groups"}, {"frequency_cm-1": 181, "symmetry": "A″ (∥ b)", "relative_intensity": 0, "raman_active": true, "kinetic_energy": "S 91%", "motion": "stretches Ag–S"}, {"frequency_cm-1": 234, "symmetry": "A″ (∥ b)", "relative_intensity": 4, "raman_active": true, "kinetic_energy": "S 92%", "motion": "bends B₃S₆ groups"}, {"frequency_cm-1": 234, "symmetry": "A′ (⊥ b)", "relative_intensity": 5, "raman_active": true, "kinetic_energy": "S 91%", "motion": "bends B₃S₆ groups"}, {"frequency_cm-1": 239, "symmetry": "A′ (⊥ b)", "relative_intensity": 0, "raman_active": true, "kinetic_energy": "S 90%", "motion": "bends B₃S₆ groups"}, {"frequency_cm-1": 239, "symmetry": "A″ (∥ b)", "relative_intensity": 1, "raman_active": true, "kinetic_energy": "S 90%", "motion": "bends B₃S₆ groups"}, {"frequency_cm-1": 259, "symmetry": "A′ (⊥ b)", "relative_intensity": 0, "raman_active": true, "kinetic_energy": "S 89%", "motion": "bends B₃S₆ groups"}, {"frequency_cm-1": 261, "symmetry": "A″ (∥ b)", "relative_intensity": 0, "raman_active": true, "kinetic_energy": "S 89%", "motion": "bends B₃S₆ groups"}, {"frequency_cm-1": 270, "symmetry": "A′ (⊥ b)", "relative_intensity": 2, "raman_active": true, "kinetic_energy": "S 89%", "motion": "bends B₃S₆ groups"}, {"frequency_cm-1": 271, "symmetry": "A″ (∥ b)", "relative_intensity": 0, "raman_active": true, "kinetic_energy": "S 89%", "motion": "bends B₃S₆ groups"}, {"frequency_cm-1": 301, "symmetry": "A″ (∥ b)", "relative_intensity": 0, "raman_active": true, "kinetic_energy": "S 89%", "motion": "bends B₃S₆ groups"}, {"frequency_cm-1": 302, "symmetry": "A′ (⊥ b)", "relative_intensity": 0, "raman_active": true, "kinetic_energy": "S 89%", "motion": "bends B₃S₆ groups"}, {"frequency_cm-1": 326, "symmetry": "A″ (∥ b)", "relative_intensity": 0, "raman_active": true, "kinetic_energy": "S 88%", "motion": "bends B₃S₆ groups"}, {"frequency_cm-1": 328, "symmetry": "A′ (⊥ b)", "relative_intensity": 0, "raman_active": true, "kinetic_energy": "S 88%", "motion": "bends B₃S₆ groups"}, {"frequency_cm-1": 394, "symmetry": "A′ (⊥ b)", "relative_intensity": 1, "raman_active": true, "kinetic_energy": "B 84%, S 16%", "motion": "bends B₃S₆ groups"}, {"frequency_cm-1": 401, "symmetry": "A″ (∥ b)", "relative_intensity": 0, "raman_active": true, "kinetic_energy": "B 84%, S 16%", "motion": "bends B₃S₆ groups"}, {"frequency_cm-1": 416, "symmetry": "A′ (⊥ b)", "relative_intensity": 0, "raman_active": true, "kinetic_energy": "B 68%, S 31%", "motion": "bends B₃S₆ groups"}, {"frequency_cm-1": 418, "symmetry": "A″ (∥ b)", "relative_intensity": 0, "raman_active": true, "kinetic_energy": "S 56%, B 44%", "motion": "bends B₃S₆ groups"}, {"frequency_cm-1": 424, "symmetry": "A′ (⊥ b)", "relative_intensity": 0, "raman_active": true, "kinetic_energy": "B 55%, S 45%", "motion": "bends B₃S₆ groups"}, {"frequency_cm-1": 427, "symmetry": "A″ (∥ b)", "relative_intensity": 0, "raman_active": true, "kinetic_energy": "B 81%, S 19%", "motion": "bends B₃S₆ groups"}, {"frequency_cm-1": 444, "symmetry": "A″ (∥ b)", "relative_intensity": 0, "raman_active": true, "kinetic_energy": "B 61%, S 39%", "motion": "bends B₃S₆ groups"}, {"frequency_cm-1": 445, "symmetry": "A′ (⊥ b)", "relative_intensity": 0, "raman_active": true, "kinetic_energy": "B 62%, S 38%", "motion": "bends B₃S₆ groups"}, {"frequency_cm-1": 479, "symmetry": "A″ (∥ b)", "relative_intensity": 0, "raman_active": true, "kinetic_energy": "S 99%", "motion": "stretches B–S"}, {"frequency_cm-1": 479, "symmetry": "A′ (⊥ b)", "relative_intensity": 0, "raman_active": true, "kinetic_energy": "S 99%", "motion": "stretches B–S"}, {"frequency_cm-1": 480, "symmetry": "A″ (∥ b)", "relative_intensity": 0, "raman_active": true, "kinetic_energy": "S 99%", "motion": "stretches B–S"}, {"frequency_cm-1": 481, "symmetry": "A′ (⊥ b)", "relative_intensity": 0, "raman_active": true, "kinetic_energy": "S 99%", "motion": "stretches B–S"}, {"frequency_cm-1": 811, "symmetry": "A″ (∥ b)", "relative_intensity": 1, "raman_active": true, "kinetic_energy": "B 78%, S 22%", "motion": "stretches B–S antisymmetrically"}, {"frequency_cm-1": 812, "symmetry": "A′ (⊥ b)", "relative_intensity": 0, "raman_active": true, "kinetic_energy": "B 78%, S 22%", "motion": "stretches B–S antisymmetrically"}, {"frequency_cm-1": 859, "symmetry": "A′ (⊥ b)", "relative_intensity": 64, "raman_active": true, "kinetic_energy": "B 83%, S 17%", "motion": "stretches B–S"}, {"frequency_cm-1": 860, "symmetry": "A″ (∥ b)", "relative_intensity": 82, "raman_active": true, "kinetic_energy": "B 82%, S 18%", "motion": "stretches B–S"}, {"frequency_cm-1": 871, "symmetry": "A″ (∥ b)", "relative_intensity": 44, "raman_active": true, "kinetic_energy": "B 82%, S 18%", "motion": "stretches B–S"}, {"frequency_cm-1": 873, "symmetry": "A′ (⊥ b)", "relative_intensity": 100, "raman_active": true, "kinetic_energy": "B 82%, S 18%", "motion": "stretches B–S"}, {"frequency_cm-1": 910, "symmetry": "A′ (⊥ b)", "relative_intensity": 0, "raman_active": true, "kinetic_energy": "B 86%", "motion": "stretches B–S"}, {"frequency_cm-1": 912, "symmetry": "A″ (∥ b)", "relative_intensity": 32, "raman_active": true, "kinetic_energy": "B 86%", "motion": "stretches B–S"}, {"frequency_cm-1": 923, "symmetry": "A″ (∥ b)", "relative_intensity": 11, "raman_active": true, "kinetic_energy": "B 87%", "motion": "stretches B–S"}, {"frequency_cm-1": 932, "symmetry": "A′ (⊥ b)", "relative_intensity": 14, "raman_active": true, "kinetic_energy": "B 86%", "motion": "stretches B–S"}, {"frequency_cm-1": 937, "symmetry": "A″ (∥ b)", "relative_intensity": 0, "raman_active": true, "kinetic_energy": "B 86%", "motion": "stretches B–S"}, {"frequency_cm-1": 940, "symmetry": "A′ (⊥ b)", "relative_intensity": 19, "raman_active": true, "kinetic_energy": "B 87%", "motion": "stretches B–S"}]}, "structure": {"cell": {"a": 15.335, "b": 8.971, "c": 8.278, "beta": 118.25}, "sites": [["Ag", "4a", 0, 0.1153, 0], ["Ba", "4a", 0.1608, 0.372, 0.4633], ["B", "4a", 0.2026, 0.0449, 0.8953], ["B", "4a", 0.3294, 0.3174, 0.9184], ["B", "4a", 0.4194, 0.0085, 0.9891], ["S", "4a", 0.0244, 0.3953, 0.0317], ["S", "4a", 0.089, 0.0365, 0.3587], ["S", "4a", 0.2093, 0.2479, 0.8814], ["S", "4a", 0.3029, 0.0832, 0.4341], ["S", "4a", 0.3263, 0.4912, 0.3588], ["S", "4a", 0.4422, 0.2083, 0.9982]], "relaxed_in": "r²SCAN", "starting_structure": "a guess, made by putting other elements into another crystal's structure, and relaxing or resizing it with learned potentials"}, "ground_state": {"method": "r²SCAN", "program": "dft", "energy_above_hull_meV_per_atom": 0, "magnetic_order": "none"}, "notes_on_the_results": {"notes": ["The second strongest line, at 860 cm⁻¹, is 82% as strong as the strongest, so a small error could make them change places.", "The Born charges, as means over directions and each element's atoms, are 1.03 for Ag, 2.70 for Ba, 1.54 for B and −1.39 for S. A line's dipole needn't follow from the mean Born charges, since their principal values run from −0.03 to 2.91 for B and from −2.79 to −0.19 for S."]}, "run_times": {"this_property": ["r²SCAN DFPT Γ-point phonons, permittivity and Born charges with their ground state (22 atoms, 30 k-points, further k-points of its own for the field's response): 63 s on 16 vCPUs (AMD EPYC)."]}}